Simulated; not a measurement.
{"material": "P4/mcc NbTe₄(100) on F-43m YPtSb(110)", "family": "metals on semiconductors and insulators", "design": {"substrate": "YPtSb", "film": "NbTe4", "fit": 1}, "method": "One abrupt interface between two stoichiometric slabs in vacuum, at 0 K, with the film strained to the substrate. Indices are on the axes of each space group's standard setting. Each crystal was relaxed beforehand in r²SCAN+rVV10 in VASP. The learned potential PET-MAD ranked its faces and endings, and with D3 chose the arrangement, and but for magnetic metals and some other magnets set the film's thinning and inner displacements and each slab's far face, which DFT holds as they are. r²SCAN+rVV10 in our DFT code (PAW, 480 eV, dipole correction) relaxed up to 6 Å on each side of the interface, and the same atoms of each slab alone, for up to three pairs of endings. The values are those of the pair with the highest work of separation less the cost of its two cuts, which is the potential's less what the bare slabs gain in DFT. Band edges are those of the unstrained bulk crystals in HSE06, plus any spin–orbit shift from r²SCAN in VASP, lined up by the atoms' potentials in each slab's middle, and followed to the interface along any field there.", "check_against_measurements": {"summary": "The barriers were compared with published measurements on 249 pairs, whatever face was measured and with a pair's two barriers related by its measured gap, and were 0.45 eV off for electrons and 0.53 for holes (root mean square), with the largest misses on wide gaps. Their differences between two substrates under one metal beat predicting none, though for electrons only narrowly without the gaps of over 5 eV, but those between two metals on one substrate didn't: they were 0.44 eV off against 0.38, though 70% of those measured at 0.2 eV or more had the right sign. The works were compared with those of 62 pairs, mostly from liquid drops on ceramics or glass and then raised by 28% (the median by which the solid metals' calculated surface energies exceed their liquids' measured surface tensions), and were 0.76 J/m² too high on average, most of all on nitrides, SiC and diamond, and their differences were worse than predicting none (1.04 against 0.54 J/m²). The dipole is unchecked. Where two metals' barriers were calculated to differ by 0.65 eV or more, the measured difference was typically a third of that, so a ranking of metals is the calculation's, and may not hold in real contacts. The 25 electron barriers that were calculated at 0.6 eV or less, with 1.5 eV or more for holes, were 0.5 eV too low on average. About a fifth of the library was added after this comparison: most of its magnets, ordered alloys and semimetals, every crystal of over 24 atoms, and those with Pr, Nd or a noble gas. Eleven electron barriers with those metals, seven of them Cr's, were then 0.77 eV off, or 0.43 without Cr on BN, which was 2.2 eV too low. Three more were stopped unfinished.", "properties": {"electron barrier": {"bar": "missed, with an error in a change of substrate of 0.63 eV, against a bar of 0.40 and 1.31 for predicting no change", "least_change_taken_as_resolved": "0.65 eV"}, "hole barrier": {"bar": "missed, with an error in a change of substrate of 0.80 eV, against a bar of 0.40 and 1.71 for predicting no change", "least_change_taken_as_resolved": "0.8 eV"}}, "failed": {"a barrier's change between two metals on one substrate": "an error of 0.44 eV, against a bar of 0.40 and 0.38 for predicting no change", "work of separation": "an error in a change of 1.04 J/m², against a bar of 0.45 and 0.54 for predicting no change"}}, "known_limit": "Against measurements of liquid metals on crystals with a gap, this method's works of separation did worse than predicting no change. They are those of ideal, clean faces, and can be many times the measured ones, above all on diamond, SiC and nitrides. Our DFT code often warns that a k-mesh, which is shifted off Γ, lacks the crystal's symmetry. For 107 bulk crystals with that warning, the HSE06 gaps were within 0.1 eV of VASP's. Its effect on the slabs is untested.", "warnings": ["Nothing tests how far the two crystals would react in time, or whether this interface could be grown. Other faces, endings or oxygen contents can give very different values."], "caution": "Some of these results are doubtful; see the notes after them.", "substrate": {"formula": "YPtSb", "space_group": "F-43m", "lattice_lengths_A": [6.566, 6.566, 6.566], "face": "(110)", "cells_in_the_ending": 1, "outer_planes_before_relaxing": "YPtSb, YPtSb at 2.3 Å", "on_the_relaxed_bare_face": "each element's outermost atom lies at a depth of 0.0 Å for Sb, 0.1 Å for Y and 0.3 Å for Pt", "hse06_gap_eV": 0.64, "r2scan_rvv10_gap_without_spin_orbit_coupling_eV": 0.53, "spin_orbit_coupling_included": true, "bare_ionisation_energy_eV": 3.64, "bare_electron_affinity_eV": 3.0}, "film": {"formula": "NbTe4", "space_group": "P4/mcc", "lattice_lengths_A": [6.55, 6.55, 6.895], "face": "(100)", "cells_in_the_ending": 1, "outer_planes_before_relaxing": "Te₂, Te₂ at 1.2 Å, Nb₂ at 2.1 Å", "on_the_relaxed_bare_face": "each element's outermost atom lies at a depth of 0.0 Å for Te and 2.2 Å for Nb", "note": "The lattice lengths are the unstrained crystal's, and the bare levels the strained film's.", "bare_work_function_eV": 4.85}, "fit": "2 cells of NbTe₄(100) on 3 of YPtSb(110), with [010] along [001], in 91.4 Å² and 130 atoms; the film is strained by +1.0% and +0.2% in the plane and −0.1% along its normal", "values": {"electron_barrier_eV": 0.9, "hole_barrier_eV": -0.26, "work_of_separation_J_per_m2": 1.0, "shortest_distance_across_A": 2.76, "interface_dipole_eV": 0.96}, "standard_errors": {"electron_barrier_eV": 0.26, "hole_barrier_eV": 0.26, "interface_dipole_eV": 0.26}, "definitions": {"electron_barrier_eV": "The substrate's conduction edge less the Fermi level.", "hole_barrier_eV": "The Fermi level less the substrate's valence edge.", "work_of_separation_J_per_m2": "The energy to part the interface into two relaxed slabs, with the film still strained.", "shortest_distance_across_A": "The shortest distance between an atom of the substrate and one of the film.", "interface_dipole_eV": "How far joining raises the film's levels against the substrate's, from where a common vacuum level puts them.", "standard_errors": "Rough allowances for tied endings, a field in a slab, charge in r²SCAN's bands or a semimetal's gap on the k-mesh. They aren't statistical, and leave out the method's own error."}, "search": ["the learned potential PET-MAD, with D3's dispersion, relaxed 32 placings, and has a work of separation of 1.05 J/m² for this one", "YPtSb ends, before relaxing and in one cell of its face, in YPtSb, YPtSb at 2.3 Å", "NbTe₄ ends, before relaxing and in one cell of its face, in Te₂, Te₂ at 1.2 Å, Nb₂ at 2.1 Å"], "other_endings": [], "bonding": "shortest distance across 2.76 Å (Te–Pt, the film's atom first); contacts within 1.17 times their covalent radii and 0.7 Å of both atoms' shortest: Te–Pt 3.3 per nm² at 2.76–2.84 Å, Te–Y 5.5 per nm² at 2.95–3.20 Å", "structure": {"cell_A": [[0.0, 6.566, 0.0], [-13.928, 0.0, 0.0], [0.0, 0.0, 48.0]], "symbols": "Y Pt Sb Y Pt Sb Y Pt Sb Y Pt Sb Y Pt Sb Y Pt Sb Y Pt Sb Y Pt Sb Y Pt Sb Y Pt Sb Y Pt Sb Y Pt Sb Y Pt Sb Y Pt Sb Y Pt Sb Y Pt Sb Y Pt Sb Y Pt Sb Y Pt Sb Y Pt Sb Y Pt Sb Y Pt Sb Y Pt Sb Y Pt Sb Y Pt Sb Y Pt Sb Y Pt Sb Y Pt Sb Y Pt Sb Y Pt Sb Te Te Te Te Nb Nb Te Te Te Te Te Te Te Te Nb Nb Te Te Te Te Te Te Te Te Nb Nb Te Te Te Te Te Te Te Te Nb Nb Te Te Te Te", "substrate_atoms": 90, "positions_from_the_learned_potential_A": [[-6.96, 3.27, 6.96], [-9.28, 4.96, 7.16], [-6.96, 6.56, 6.86], [-9.28, 0.02, 9.29], [-6.97, 1.68, 9.27], [-9.29, 3.27, 9.29], [-6.96, 3.28, 11.61], [-9.28, 4.92, 11.61], [-6.96, 0.0, 11.61], [-9.28, 6.57, 13.93], [-6.96, 1.64, 13.93], [-9.28, 3.28, 13.93], [-6.96, 3.28, 16.25], [-9.28, 4.92, 16.25], [-6.96, 0.0, 16.25], [-9.28, 0.0, 18.57], [-6.96, 1.64, 18.57], [-9.28, 3.28, 18.57], [-6.96, 3.28, 20.89], [-9.28, 4.92, 20.89], [-6.96, 6.57, 20.89], [-9.28, 0.0, 23.21], [-6.96, 1.64, 23.21], [-9.28, 3.28, 23.21], [-6.95, 3.28, 25.54], [-9.29, 4.9, 25.5], [-6.93, 6.55, 25.55], [-9.28, 6.5, 27.79], [-6.93, 1.57, 27.75], [-9.29, 3.21, 27.85], [-2.32, 3.27, 6.96], [-4.64, 4.96, 7.16], [-2.32, 6.56, 6.86], [-4.64, 0.02, 9.29], [-2.32, 1.68, 9.27], [-4.64, 3.27, 9.29], [-2.32, 3.28, 11.61], [-4.64, 4.92, 11.61], [-2.32, 0.0, 11.61], [-4.64, 6.57, 13.93], [-2.32, 1.64, 13.93], [-4.64, 3.28, 13.93], [-2.32, 3.28, 16.25], [-4.64, 4.92, 16.25], [-2.32, 0.0, 16.25], [-4.64, 0.0, 18.57], [-2.32, 1.64, 18.57], [-4.64, 3.28, 18.57], [-2.32, 3.28, 20.89], [-4.64, 4.92, 20.89], [-2.32, 6.57, 20.89], [-4.64, 0.0, 23.21], [-2.32, 1.64, 23.21], [-4.64, 3.28, 23.21], [-2.32, 3.28, 25.5], [-4.63, 4.97, 25.56], [-2.32, 6.55, 25.56], [-4.65, 6.35, 28.09], [-2.32, 1.53, 27.75], [-4.54, 3.22, 27.78], [-11.6, 3.27, 6.96], [-13.93, 4.96, 7.16], [-11.61, 6.56, 6.86], [-13.93, 0.02, 9.29], [-11.61, 1.68, 9.27], [-0.0, 3.27, 9.29], [-11.61, 3.28, 11.61], [0.0, 4.92, 11.61], [-11.61, 0.0, 11.61], [0.0, 6.57, 13.93], [-11.61, 1.64, 13.93], [0.0, 3.28, 13.93], [-11.61, 3.28, 16.25], [0.0, 4.92, 16.25], [-11.61, 0.0, 16.25], [0.0, 0.0, 18.57], [-11.61, 1.64, 18.57], [0.0, 3.28, 18.57], [-11.61, 3.28, 20.89], [0.0, 4.92, 20.89], [-11.61, 6.57, 20.89], [0.0, 0.0, 23.21], [-11.61, 1.64, 23.21], [0.0, 3.28, 23.21], [-11.62, 3.28, 25.54], [-0.01, 4.97, 25.56], [-11.64, 6.55, 25.55], [-13.92, 6.36, 28.09], [-11.65, 1.57, 27.75], [-0.1, 3.22, 27.78], [-5.81, 0.25, 41.13], [-2.33, 1.51, 41.14], [-5.82, 2.95, 40.05], [-2.33, 5.39, 40.05], [-0.59, 0.88, 38.93], [-4.07, 0.88, 38.93], [-5.81, 5.3, 38.07], [-2.33, 3.02, 38.07], [-5.82, 1.91, 36.83], [-2.34, 6.41, 36.83], [-5.71, 6.51, 34.68], [-2.32, 1.78, 34.58], [-5.72, 3.02, 33.41], [-2.32, 5.31, 33.35], [-0.59, 0.9, 32.44], [-4.04, 0.9, 32.44], [-5.82, 5.38, 31.48], [-2.32, 3.02, 31.45], [-6.08, 1.71, 30.3], [-2.32, 0.1, 30.13], [-12.78, 0.25, 41.13], [-9.29, 1.51, 41.14], [-12.78, 2.95, 40.05], [-9.3, 5.39, 40.05], [-7.55, 0.88, 38.93], [-11.04, 0.88, 38.93], [-12.78, 5.3, 38.07], [-9.3, 3.02, 38.07], [-12.78, 1.91, 36.83], [-9.3, 6.41, 36.83], [-12.85, 6.51, 34.68], [-9.29, 1.84, 34.78], [-12.84, 3.02, 33.42], [-9.28, 5.22, 33.69], [-7.54, 0.86, 32.68], [-11.03, 0.87, 32.69], [-12.75, 5.38, 31.49], [-9.28, 3.02, 31.7], [-12.5, 1.73, 30.3], [-9.29, 0.02, 30.71]], "relaxed_positions_A": [[-6.96, 3.27, 6.96], [-9.28, 4.96, 7.16], [-6.96, 6.56, 6.86], [-9.28, 0.02, 9.29], [-6.97, 1.68, 9.27], [-9.29, 3.27, 9.29], [-6.96, 3.28, 11.61], [-9.28, 4.92, 11.61], [-6.96, 0.0, 11.61], [-9.28, 6.57, 13.93], [-6.96, 1.64, 13.93], [-9.28, 3.28, 13.93], [-6.96, 3.28, 16.25], [-9.28, 4.92, 16.25], [-6.96, 0.0, 16.25], [-9.28, 0.0, 18.57], [-6.96, 1.64, 18.57], [-9.28, 3.28, 18.57], [-6.96, 3.28, 20.89], [-9.28, 4.92, 20.89], [-6.96, 6.57, 20.89], [-9.28, 0.0, 23.21], [-6.96, 1.64, 23.21], [-9.28, 3.28, 23.21], [-6.96, 3.3, 25.54], [-9.28, 4.94, 25.49], [-6.93, 6.57, 25.55], [-9.28, 6.56, 27.8], [-6.96, 1.63, 27.73], [-9.28, 3.28, 27.87], [-2.32, 3.27, 6.96], [-4.64, 4.96, 7.16], [-2.32, 6.56, 6.86], [-4.64, 0.02, 9.29], [-2.32, 1.68, 9.27], [-4.64, 3.27, 9.29], [-2.32, 3.28, 11.61], [-4.64, 4.92, 11.61], [-2.32, 0.0, 11.61], [-4.64, 6.57, 13.93], [-2.32, 1.64, 13.93], [-4.64, 3.28, 13.93], [-2.32, 3.28, 16.25], [-4.64, 4.92, 16.25], [-2.32, 0.0, 16.25], [-4.64, 0.0, 18.57], [-2.32, 1.64, 18.57], [-4.64, 3.28, 18.57], [-2.32, 3.28, 20.89], [-4.64, 4.92, 20.89], [-2.32, 6.57, 20.89], [-4.64, 0.0, 23.21], [-2.32, 1.64, 23.21], [-4.64, 3.28, 23.21], [-2.32, 3.3, 25.52], [-4.64, 4.98, 25.54], [-2.32, 6.57, 25.56], [-4.65, 6.44, 28.04], [-2.32, 1.59, 27.75], [-4.56, 3.27, 27.81], [-11.6, 3.27, 6.96], [-13.93, 4.96, 7.16], [-11.61, 6.56, 6.86], [-13.93, 0.02, 9.29], [-11.61, 1.68, 9.27], [-0.0, 3.27, 9.29], [-11.61, 3.28, 11.61], [0.0, 4.92, 11.61], [-11.61, 0.0, 11.61], [0.0, 6.57, 13.93], [-11.61, 1.64, 13.93], [0.0, 3.28, 13.93], [-11.61, 3.28, 16.25], [0.0, 4.92, 16.25], [-11.61, 0.0, 16.25], [0.0, 0.0, 18.57], [-11.61, 1.64, 18.57], [0.0, 3.28, 18.57], [-11.61, 3.28, 20.89], [0.0, 4.92, 20.89], [-11.61, 6.57, 20.89], [0.0, 0.0, 23.21], [-11.61, 1.64, 23.21], [0.0, 3.28, 23.21], [-11.61, 3.3, 25.54], [-0.0, 4.98, 25.54], [-11.64, 6.57, 25.55], [-13.92, 6.44, 28.04], [-11.61, 1.63, 27.73], [-0.09, 3.27, 27.81], [-5.8, 0.13, 41.18], [-2.31, 1.38, 41.19], [-5.8, 2.82, 40.1], [-2.32, 5.27, 40.11], [-0.57, 0.76, 38.98], [-4.06, 0.76, 38.98], [-5.8, 5.18, 38.12], [-2.32, 2.9, 38.13], [-5.8, 1.79, 36.89], [-2.32, 6.29, 36.89], [-5.71, 6.4, 34.73], [-2.32, 1.64, 34.62], [-5.73, 2.89, 33.48], [-2.32, 5.21, 33.36], [-0.56, 0.77, 32.46], [-4.08, 0.77, 32.46], [-5.83, 5.24, 31.56], [-2.32, 2.9, 31.48], [-6.08, 1.56, 30.35], [-2.32, 0.01, 30.11], [-12.76, 0.13, 41.18], [-9.28, 1.38, 41.19], [-12.76, 2.82, 40.1], [-9.28, 5.27, 40.11], [-7.54, 0.76, 38.98], [-11.02, 0.76, 38.98], [-12.76, 5.18, 38.12], [-9.28, 2.9, 38.13], [-12.77, 1.79, 36.89], [-9.29, 6.29, 36.89], [-12.86, 6.4, 34.73], [-9.29, 1.73, 34.83], [-12.84, 2.9, 33.48], [-9.29, 5.13, 33.72], [-7.55, 0.74, 32.73], [-11.02, 0.74, 32.73], [-12.74, 5.24, 31.56], [-9.29, 2.89, 31.78], [-12.49, 1.56, 30.35], [-9.29, -0.14, 30.75]], "largest_force_eV_per_A": 0.059}, "notes_on_the_results": {"warnings": ["The Fermi level has reached r²SCAN's own valence band, whose carriers hold it back, so the barriers are less sure. The edges are read just behind the relaxed atoms.", "A negative barrier's size isn't reliable, since the edges were corrected after the charge had settled, and the k-mesh misses the band's extremum. It means that there is little or no barrier, and that the other is about the gap."]}, "run_times": ["structure search with the learned potential PET-MAD and D3 (130 atoms): 145 s on 16 vCPUs (AMD EPYC).", "r²SCAN+rVV10 potentials and edges of a bulk crystal in our DFT code (3 atoms): 6 s on 16 vCPUs (AMD EPYC).", "HSE06 band edges of a bulk crystal in our DFT code (3 atoms): 9 s on 16 vCPUs (AMD EPYC).", "r²SCAN+rVV10 relaxation of a slab in our DFT code, 3 runs (40 to 130 atoms): 142 to 1,071 s each on 16 vCPUs (AMD EPYC, Intel Xeon).", "r²SCAN+rVV10 single point of a slab in our DFT code, 3 runs (40 to 130 atoms): 75 to 666 s each on 16 vCPUs (AMD EPYC, Intel Xeon)."]}